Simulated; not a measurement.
{"series": "Thermal ALD from Ti(N(CH3)2)3Cp and SiH2I2", "what_changes": "the film or its face", "about": "These values are gathered from the members' own records, and the series may have further members that aren't given here. A pair of members is compared in the methods that have both. The methods disagree on it if two put it in opposite orders, each by more than any stated margin, and it's otherwise too close to tell if one is within that margin. Signs are counted likewise. A percentage is null where the mean size is within the margin. Agreement between methods doesn't show that they're right.", "quantities": [{"quantity": "the lowest temperature at which one dose of the precursor by itself leaves a C atom a nm² in broken ligands, in K", "methods_and_checks": ["Our own mean-field simulations of thermal ALD on one face of the film, every 25 °C from 50 to 650 °C, with rate constants from plane-wave DFT: rev-vdW-DF2's structures and vibrations, and each functional's single points. Doses are 10 Pa of the precursor for 2 s and 100 Pa of each co-reactant for 10 s. optB88-vdW is close kin to rev-vdW-DF2, and RPBE has no dispersion, which can give a molecule a false barrier to landing. The model has only the film's own surface and buries free carbon only where a quantity says so, so it can miss the decomposition that ends a real window. It assumes that by-products never return, so that an uphill cycle can run, that a dose of Si or B limits itself, and that just one layer of a compound film can react in a cycle, and mixes freely. It also assumes that H and a co-reactant's own species don't crowd the precursor's, though in DFT's layers they do. Many windows rest on that, so a note gives rev-vdW-DF2's value with shared crowding where it differs. Each cycle has its own list of steps, whose choice can change a carbon-bearing precursor's growth hundreds of times, and decide whether there is any. A full layer can jam, since a step's products need their whole size in it, which can give a false lack of growth. Growth can be very sensitive to those sizes: making one residue 7% smaller cut one cycle's a hundredfold, and giving fragments that differ only in H their own sizes, in place of one, moved some onsets by over 200 K, in several functionals alike. Growth counts as the film's where it's near its composition, the precursor doesn't go on depositing with its residues, and no one foreign solid stays favoured, with over one atom a nm² of its foreign elements on the face, through all the doses (in unlimited growth, the precursor's) of the last cycle, or of most of the last ones where they swing. One usually is after some dose, so a real film may be impure. Growth doesn't count as self-limited where a longer dose of the precursor, or of a co-reactant with Al or Zn, was found to raise the deposit steeply, to several layers. All four functionals put every checked deposition from a halide, a carbonyl or RuO4 too far uphill, by about half of its enthalpy's mean size, so a lack of growth, or etching, may be false even where they agree. This model missed our pass mark against published processes (70% of each outcome right, and temperatures within 50 K, better than guessing their median and 75% in order). So did an earlier version, whose cases guided its changes. It ran at its own doses, on flat faces, and is fitted to no case, but wasn't built blind to any. Growth counted, self-limited or not, at any temperature that the paper tried, unless one foreign solid stayed favoured. The figures are rev-vdW-DF2's. Its new cases are too few for a pass. Of 6 processes that grew the metal, it grew it in 3, but all of those are just old cases with one more dose. In 6 that grew an oxide or a nitride, it grew no metal, but nothing else either. For 7 precursors, its temperatures of decomposition were a mean 219 K from the published ones (42% of the absolute temperature; +162 K with its sign), or 120 K (23%; +40 K) if their carbon can become graphite, against 85 K for guessing their median. Many of the published ones are only upper bounds, and one is disputed. On the old cases, which are no test of the changes, it grew the metal in 19 of the 24 that did (RPBE in 4, and rev-vdW-DF2 in 2 if every adsorbate crowds every other), and wrongly in 3 of the 11 that didn't. It was off by 78 K (16%; +58 K) in 18 lowest reported temperatures of growth, against 47 K for guessing, and by 267 K (50%; +255 K) in 8 of decomposition, or 126 K (24%; +37 K) with graphite, against 86 K. Temperatures outside 50 to 650 °C count as those ends, and without graphite 9 of the 15 precursors didn't decompose below 650 °C. Most of the processes that grew the metal burn the ligands of Ru, Rh or Ir, and none confirms the model's growth from a chloride, or of a silicide or an aluminide. The model also missed our pass mark on published processes for Co, Cu, Ni, Pt, W and four nitrides, with no silicide or aluminide among them. They were listed beforehand, but the model was then changed after runs on closely related cycles, and a few weren't calculated. In rev-vdW-DF2 it grew the metal in 13 of 15 that did (7 if every adsorbate crowds every other, and 4 in RPBE), though two of those were only a Cu precursor's own decomposition. The count stayed at 13 until more of nitrogen's steps were added, which made it 14, but that came after these results had been seen, so the gain is no test. It grew the metal in just 2 of 12 more that had been set aside as poorer tests. It grew a conducting nitride in 2 of 10 that did, and only from 450 °C. Of 28 that gave an oxide, another nitride or nothing, it wrongly grew the conductor in 11 (4 with that crowding), and nothing in 14. With O₂ or O₃ as the only co-reactant, all 12 processes of Co, Cu, Ni and W really gave oxides, but it gave the metal in 7. It was off by a mean 122 K (23% of the absolute temperature; +89 K with its sign) in 11 lowest reported temperatures of growth, most of all on the nitrides, against 79 K for guessing their median. In 11 temperatures of decomposition, many only bounds and none on Cu or Ni, it was off by 264 K (51%; +264 K), or 135 K (26%; +84 K) with graphite, against 66 K. Those figures count as 650 °C the 2 that didn't grow below that, and the 7 that didn't decompose (1 with graphite)."], "members": [{"member": "C49-TiSi₂(021)", "note": "None up to 923 K in RPBE. Perhaps lower in rev-vdW-DF2, r²SCAN+rVV10 and optB88-vdW. With shared crowding, none. The precursor's carbon has no sink in the model's main runs, so any that stays shuts the face, and limits the growth by assumption. A lack of deposition by the precursor alone, or a window's upper end, is therefore no sign that it's stable. In the other limit, if its carbon can also become graphite with no barrier, which may be too easy, the precursor alone first goes on depositing at 575 °C in rev-vdW-DF2. Only bare C atoms and chains become graphite, so any other fragments can jam the face, and delay that by over 100 K.", "rev-vdW-DF2": 323.0, "r²SCAN+rVV10": 323.0, "optB88-vdW": 323.0}, {"member": "C54-TiSi₂(111)", "note": "None up to 923 K in RPBE. With shared crowding, 423 K. The precursor's carbon has no sink in the model's main runs, so any that stays shuts the face, and limits the growth by assumption. A lack of deposition by the precursor alone, or a window's upper end, is therefore no sign that it's stable. In the other limit, if its carbon can also become graphite with no barrier, which may be too easy, the precursor alone first goes on depositing at 575 °C in rev-vdW-DF2. Only bare C atoms and chains become graphite, so any other fragments can jam the face, and delay that by over 100 K.", "rev-vdW-DF2": 398.0, "r²SCAN+rVV10": 423.0, "optB88-vdW": 423.0}, {"member": "C54-TiSi₂(131)", "note": "None up to 923 K in RPBE. Perhaps lower in rev-vdW-DF2, r²SCAN+rVV10 and optB88-vdW. As the precursor lands, a ligand already lets go of much of its hold on the metal, so its binding includes that, and its first barriers aren't those of the whole molecule. Whether a search finds such a form is partly chance, and can make similar precursors' binding differ by over 2 eV. The precursor's carbon has no sink in the model's main runs, so any that stays shuts the face, and limits the growth by assumption. A lack of deposition by the precursor alone, or a window's upper end, is therefore no sign that it's stable. In the other limit, if its carbon can also become graphite with no barrier, which may be too easy, the precursor alone first goes on depositing at 400 °C in rev-vdW-DF2. Only bare C atoms and chains become graphite, so any other fragments can jam the face, and delay that by over 100 K.", "rev-vdW-DF2": 323.0, "r²SCAN+rVV10": 323.0, "optB88-vdW": 323.0}, {"member": "TiSi(210)", "note": "None up to 923 K in RPBE. Perhaps lower in rev-vdW-DF2, r²SCAN+rVV10 and optB88-vdW. The precursor's carbon has no sink in the model's main runs, so any that stays shuts the face, and limits the growth by assumption. A lack of deposition by the precursor alone, or a window's upper end, is therefore no sign that it's stable. In the other limit, if its carbon can also become graphite with no barrier, which may be too easy, the precursor alone first goes on depositing at 400 °C in rev-vdW-DF2. Only bare C atoms and chains become graphite, so any other fragments can jam the face, and delay that by over 100 K.", "rev-vdW-DF2": 323.0, "r²SCAN+rVV10": 323.0, "optB88-vdW": 323.0}], "agreement": {"margin": 25.0, "all methods": {"on_each_member's_sign": {"agree": 4, "disagree": 0}, "on_each_pair's_order": {"agree": 3, "disagree": 0, "too_close_to_tell": 3}}, "r²SCAN+rVV10 against rev-vdW-DF2": {"on_each_member's_sign": {"agree": 4, "disagree": 0}, "on_each_pair's_order": {"agree": 3, "disagree": 0, "too_close_to_tell": 3}, "mean_difference": 6.25, "mean_absolute_difference_as_percent_of_the_mean_size": 1.8, "mean_absolute_difference_in_changes_between_members_as_percent_of_their_mean_size": 33.3}, "optB88-vdW against rev-vdW-DF2": {"on_each_member's_sign": {"agree": 4, "disagree": 0}, "on_each_pair's_order": {"agree": 3, "disagree": 0, "too_close_to_tell": 3}, "mean_difference": 6.25, "mean_absolute_difference_as_percent_of_the_mean_size": 1.8, "mean_absolute_difference_in_changes_between_members_as_percent_of_their_mean_size": 33.3}}}, {"quantity": "the lowest temperature at which the precursor by itself goes on depositing if its carbon can also become graphite with no barrier, in K", "methods_and_checks": ["Our own mean-field simulations of thermal ALD on one face of the film, every 25 °C from 50 to 650 °C, with rate constants from plane-wave DFT: rev-vdW-DF2's structures and vibrations, and each functional's single points. Doses are 10 Pa of the precursor for 2 s and 100 Pa of each co-reactant for 10 s. optB88-vdW is close kin to rev-vdW-DF2, and RPBE has no dispersion, which can give a molecule a false barrier to landing. The model has only the film's own surface and buries free carbon only where a quantity says so, so it can miss the decomposition that ends a real window. It assumes that by-products never return, so that an uphill cycle can run, that a dose of Si or B limits itself, and that just one layer of a compound film can react in a cycle, and mixes freely. It also assumes that H and a co-reactant's own species don't crowd the precursor's, though in DFT's layers they do. Many windows rest on that, so a note gives rev-vdW-DF2's value with shared crowding where it differs. Each cycle has its own list of steps, whose choice can change a carbon-bearing precursor's growth hundreds of times, and decide whether there is any. A full layer can jam, since a step's products need their whole size in it, which can give a false lack of growth. Growth can be very sensitive to those sizes: making one residue 7% smaller cut one cycle's a hundredfold, and giving fragments that differ only in H their own sizes, in place of one, moved some onsets by over 200 K, in several functionals alike. Growth counts as the film's where it's near its composition, the precursor doesn't go on depositing with its residues, and no one foreign solid stays favoured, with over one atom a nm² of its foreign elements on the face, through all the doses (in unlimited growth, the precursor's) of the last cycle, or of most of the last ones where they swing. One usually is after some dose, so a real film may be impure. Growth doesn't count as self-limited where a longer dose of the precursor, or of a co-reactant with Al or Zn, was found to raise the deposit steeply, to several layers. All four functionals put every checked deposition from a halide, a carbonyl or RuO4 too far uphill, by about half of its enthalpy's mean size, so a lack of growth, or etching, may be false even where they agree. This model missed our pass mark against published processes (70% of each outcome right, and temperatures within 50 K, better than guessing their median and 75% in order). So did an earlier version, whose cases guided its changes. It ran at its own doses, on flat faces, and is fitted to no case, but wasn't built blind to any. Growth counted, self-limited or not, at any temperature that the paper tried, unless one foreign solid stayed favoured. The figures are rev-vdW-DF2's. Its new cases are too few for a pass. Of 6 processes that grew the metal, it grew it in 3, but all of those are just old cases with one more dose. In 6 that grew an oxide or a nitride, it grew no metal, but nothing else either. For 7 precursors, its temperatures of decomposition were a mean 219 K from the published ones (42% of the absolute temperature; +162 K with its sign), or 120 K (23%; +40 K) if their carbon can become graphite, against 85 K for guessing their median. Many of the published ones are only upper bounds, and one is disputed. On the old cases, which are no test of the changes, it grew the metal in 19 of the 24 that did (RPBE in 4, and rev-vdW-DF2 in 2 if every adsorbate crowds every other), and wrongly in 3 of the 11 that didn't. It was off by 78 K (16%; +58 K) in 18 lowest reported temperatures of growth, against 47 K for guessing, and by 267 K (50%; +255 K) in 8 of decomposition, or 126 K (24%; +37 K) with graphite, against 86 K. Temperatures outside 50 to 650 °C count as those ends, and without graphite 9 of the 15 precursors didn't decompose below 650 °C. Most of the processes that grew the metal burn the ligands of Ru, Rh or Ir, and none confirms the model's growth from a chloride, or of a silicide or an aluminide. The model also missed our pass mark on published processes for Co, Cu, Ni, Pt, W and four nitrides, with no silicide or aluminide among them. They were listed beforehand, but the model was then changed after runs on closely related cycles, and a few weren't calculated. In rev-vdW-DF2 it grew the metal in 13 of 15 that did (7 if every adsorbate crowds every other, and 4 in RPBE), though two of those were only a Cu precursor's own decomposition. The count stayed at 13 until more of nitrogen's steps were added, which made it 14, but that came after these results had been seen, so the gain is no test. It grew the metal in just 2 of 12 more that had been set aside as poorer tests. It grew a conducting nitride in 2 of 10 that did, and only from 450 °C. Of 28 that gave an oxide, another nitride or nothing, it wrongly grew the conductor in 11 (4 with that crowding), and nothing in 14. With O₂ or O₃ as the only co-reactant, all 12 processes of Co, Cu, Ni and W really gave oxides, but it gave the metal in 7. It was off by a mean 122 K (23% of the absolute temperature; +89 K with its sign) in 11 lowest reported temperatures of growth, most of all on the nitrides, against 79 K for guessing their median. In 11 temperatures of decomposition, many only bounds and none on Cu or Ni, it was off by 264 K (51%; +264 K), or 135 K (26%; +84 K) with graphite, against 66 K. Those figures count as 650 °C the 2 that didn't grow below that, and the 7 that didn't decompose (1 with graphite)."], "members": [{"member": "C49-TiSi₂(021)", "note": "No temperature can be given in RPBE. With shared crowding, none. The precursor's carbon has no sink in the model's main runs, so any that stays shuts the face, and limits the growth by assumption. A lack of deposition by the precursor alone, or a window's upper end, is therefore no sign that it's stable. In the other limit, if its carbon can also become graphite with no barrier, which may be too easy, the precursor alone first goes on depositing at 575 °C in rev-vdW-DF2. Only bare C atoms and chains become graphite, so any other fragments can jam the face, and delay that by over 100 K.", "rev-vdW-DF2": 848.0, "r²SCAN+rVV10": 923.0, "optB88-vdW": 848.0}, {"member": "C54-TiSi₂(111)", "note": "No temperature can be given in RPBE. With shared crowding, none. The precursor's carbon has no sink in the model's main runs, so any that stays shuts the face, and limits the growth by assumption. A lack of deposition by the precursor alone, or a window's upper end, is therefore no sign that it's stable. In the other limit, if its carbon can also become graphite with no barrier, which may be too easy, the precursor alone first goes on depositing at 575 °C in rev-vdW-DF2. Only bare C atoms and chains become graphite, so any other fragments can jam the face, and delay that by over 100 K.", "rev-vdW-DF2": 848.0, "r²SCAN+rVV10": 773.0, "optB88-vdW": 723.0}, {"member": "C54-TiSi₂(131)", "note": "No temperature can be given in RPBE. As the precursor lands, a ligand already lets go of much of its hold on the metal, so its binding includes that, and its first barriers aren't those of the whole molecule. Whether a search finds such a form is partly chance, and can make similar precursors' binding differ by over 2 eV. The precursor's carbon has no sink in the model's main runs, so any that stays shuts the face, and limits the growth by assumption. A lack of deposition by the precursor alone, or a window's upper end, is therefore no sign that it's stable. In the other limit, if its carbon can also become graphite with no barrier, which may be too easy, the precursor alone first goes on depositing at 400 °C in rev-vdW-DF2. Only bare C atoms and chains become graphite, so any other fragments can jam the face, and delay that by over 100 K.", "rev-vdW-DF2": 673.0, "r²SCAN+rVV10": 898.0, "optB88-vdW": 648.0}, {"member": "TiSi(210)", "note": "No temperature can be given in RPBE. With shared crowding, 648 K. The precursor's carbon has no sink in the model's main runs, so any that stays shuts the face, and limits the growth by assumption. A lack of deposition by the precursor alone, or a window's upper end, is therefore no sign that it's stable. In the other limit, if its carbon can also become graphite with no barrier, which may be too easy, the precursor alone first goes on depositing at 400 °C in rev-vdW-DF2. Only bare C atoms and chains become graphite, so any other fragments can jam the face, and delay that by over 100 K.", "rev-vdW-DF2": 673.0, "r²SCAN+rVV10": 873.0, "optB88-vdW": 548.0}], "agreement": {"margin": 25.0, "all methods": {"on_each_member's_sign": {"agree": 4, "disagree": 0}, "on_each_pair's_order": {"agree": 1, "disagree": 2, "too_close_to_tell": 3}}, "r²SCAN+rVV10 against rev-vdW-DF2": {"on_each_member's_sign": {"agree": 4, "disagree": 0}, "on_each_pair's_order": {"agree": 1, "disagree": 2, "too_close_to_tell": 3}, "mean_difference": 106.0, "mean_absolute_difference_as_percent_of_the_mean_size": 18.9, "mean_absolute_difference_in_changes_between_members_as_percent_of_their_mean_size": 146.4}, "optB88-vdW against rev-vdW-DF2": {"on_each_member's_sign": {"agree": 4, "disagree": 0}, "on_each_pair's_order": {"agree": 4, "disagree": 0, "too_close_to_tell": 2}, "mean_difference": -68.8, "mean_absolute_difference_as_percent_of_the_mean_size": 9.0, "mean_absolute_difference_in_changes_between_members_as_percent_of_their_mean_size": 67.9}}}, {"quantity": "the width of the film's window of self-limited growth up to 400 °C, in K (25 for each temperature in it)", "methods_and_checks": ["Our own mean-field simulations of thermal ALD on one face of the film, every 25 °C from 50 to 650 °C, with rate constants from plane-wave DFT: rev-vdW-DF2's structures and vibrations, and each functional's single points. Doses are 10 Pa of the precursor for 2 s and 100 Pa of each co-reactant for 10 s. optB88-vdW is close kin to rev-vdW-DF2, and RPBE has no dispersion, which can give a molecule a false barrier to landing. The model has only the film's own surface and buries free carbon only where a quantity says so, so it can miss the decomposition that ends a real window. It assumes that by-products never return, so that an uphill cycle can run, that a dose of Si or B limits itself, and that just one layer of a compound film can react in a cycle, and mixes freely. It also assumes that H and a co-reactant's own species don't crowd the precursor's, though in DFT's layers they do. Many windows rest on that, so a note gives rev-vdW-DF2's value with shared crowding where it differs. Each cycle has its own list of steps, whose choice can change a carbon-bearing precursor's growth hundreds of times, and decide whether there is any. A full layer can jam, since a step's products need their whole size in it, which can give a false lack of growth. Growth can be very sensitive to those sizes: making one residue 7% smaller cut one cycle's a hundredfold, and giving fragments that differ only in H their own sizes, in place of one, moved some onsets by over 200 K, in several functionals alike. Growth counts as the film's where it's near its composition, the precursor doesn't go on depositing with its residues, and no one foreign solid stays favoured, with over one atom a nm² of its foreign elements on the face, through all the doses (in unlimited growth, the precursor's) of the last cycle, or of most of the last ones where they swing. One usually is after some dose, so a real film may be impure. Growth doesn't count as self-limited where a longer dose of the precursor, or of a co-reactant with Al or Zn, was found to raise the deposit steeply, to several layers. All four functionals put every checked deposition from a halide, a carbonyl or RuO4 too far uphill, by about half of its enthalpy's mean size, so a lack of growth, or etching, may be false even where they agree. This model missed our pass mark against published processes (70% of each outcome right, and temperatures within 50 K, better than guessing their median and 75% in order). So did an earlier version, whose cases guided its changes. It ran at its own doses, on flat faces, and is fitted to no case, but wasn't built blind to any. Growth counted, self-limited or not, at any temperature that the paper tried, unless one foreign solid stayed favoured. The figures are rev-vdW-DF2's. Its new cases are too few for a pass. Of 6 processes that grew the metal, it grew it in 3, but all of those are just old cases with one more dose. In 6 that grew an oxide or a nitride, it grew no metal, but nothing else either. For 7 precursors, its temperatures of decomposition were a mean 219 K from the published ones (42% of the absolute temperature; +162 K with its sign), or 120 K (23%; +40 K) if their carbon can become graphite, against 85 K for guessing their median. Many of the published ones are only upper bounds, and one is disputed. On the old cases, which are no test of the changes, it grew the metal in 19 of the 24 that did (RPBE in 4, and rev-vdW-DF2 in 2 if every adsorbate crowds every other), and wrongly in 3 of the 11 that didn't. It was off by 78 K (16%; +58 K) in 18 lowest reported temperatures of growth, against 47 K for guessing, and by 267 K (50%; +255 K) in 8 of decomposition, or 126 K (24%; +37 K) with graphite, against 86 K. Temperatures outside 50 to 650 °C count as those ends, and without graphite 9 of the 15 precursors didn't decompose below 650 °C. Most of the processes that grew the metal burn the ligands of Ru, Rh or Ir, and none confirms the model's growth from a chloride, or of a silicide or an aluminide. The model also missed our pass mark on published processes for Co, Cu, Ni, Pt, W and four nitrides, with no silicide or aluminide among them. They were listed beforehand, but the model was then changed after runs on closely related cycles, and a few weren't calculated. In rev-vdW-DF2 it grew the metal in 13 of 15 that did (7 if every adsorbate crowds every other, and 4 in RPBE), though two of those were only a Cu precursor's own decomposition. The count stayed at 13 until more of nitrogen's steps were added, which made it 14, but that came after these results had been seen, so the gain is no test. It grew the metal in just 2 of 12 more that had been set aside as poorer tests. It grew a conducting nitride in 2 of 10 that did, and only from 450 °C. Of 28 that gave an oxide, another nitride or nothing, it wrongly grew the conductor in 11 (4 with that crowding), and nothing in 14. With O₂ or O₃ as the only co-reactant, all 12 processes of Co, Cu, Ni and W really gave oxides, but it gave the metal in 7. It was off by a mean 122 K (23% of the absolute temperature; +89 K with its sign) in 11 lowest reported temperatures of growth, most of all on the nitrides, against 79 K for guessing their median. In 11 temperatures of decomposition, many only bounds and none on Cu or Ni, it was off by 264 K (51%; +264 K), or 135 K (26%; +84 K) with graphite, against 66 K. Those figures count as 650 °C the 2 that didn't grow below that, and the 7 that didn't decompose (1 with graphite)."], "members": [{"member": "C49-TiSi₂(021)", "note": "The precursor's carbon has no sink in the model's main runs, so any that stays shuts the face, and limits the growth by assumption. A lack of deposition by the precursor alone, or a window's upper end, is therefore no sign that it's stable. In the other limit, if its carbon can also become graphite with no barrier, which may be too easy, the precursor alone first goes on depositing at 575 °C in rev-vdW-DF2. Only bare C atoms and chains become graphite, so any other fragments can jam the face, and delay that by over 100 K. ", "rev-vdW-DF2": 0.0, "r²SCAN+rVV10": 0.0, "optB88-vdW": 0.0, "RPBE": 0.0}, {"member": "C54-TiSi₂(111)", "note": "The precursor's carbon has no sink in the model's main runs, so any that stays shuts the face, and limits the growth by assumption. A lack of deposition by the precursor alone, or a window's upper end, is therefore no sign that it's stable. In the other limit, if its carbon can also become graphite with no barrier, which may be too easy, the precursor alone first goes on depositing at 575 °C in rev-vdW-DF2. Only bare C atoms and chains become graphite, so any other fragments can jam the face, and delay that by over 100 K. Near or below the simulated amounts of Si*, DFT's layers rebuild the face or react, so their saturation is unsure, and a real face may go on reacting.", "rev-vdW-DF2": 0.0, "r²SCAN+rVV10": 0.0, "optB88-vdW": 0.0, "RPBE": 0.0}, {"member": "C54-TiSi₂(131)", "note": "As the precursor lands, a ligand already lets go of much of its hold on the metal, so its binding includes that, and its first barriers aren't those of the whole molecule. Whether a search finds such a form is partly chance, and can make similar precursors' binding differ by over 2 eV. The precursor's carbon has no sink in the model's main runs, so any that stays shuts the face, and limits the growth by assumption. A lack of deposition by the precursor alone, or a window's upper end, is therefore no sign that it's stable. In the other limit, if its carbon can also become graphite with no barrier, which may be too easy, the precursor alone first goes on depositing at 400 °C in rev-vdW-DF2. Only bare C atoms and chains become graphite, so any other fragments can jam the face, and delay that by over 100 K. Near or below the simulated amounts of Si*, DFT's layers rebuild the face or react, so their saturation is unsure, and a real face may go on reacting.", "rev-vdW-DF2": 0.0, "r²SCAN+rVV10": 0.0, "optB88-vdW": 0.0, "RPBE": 0.0}, {"member": "TiSi(210)", "note": "The precursor's carbon has no sink in the model's main runs, so any that stays shuts the face, and limits the growth by assumption. A lack of deposition by the precursor alone, or a window's upper end, is therefore no sign that it's stable. In the other limit, if its carbon can also become graphite with no barrier, which may be too easy, the precursor alone first goes on depositing at 400 °C in rev-vdW-DF2. Only bare C atoms and chains become graphite, so any other fragments can jam the face, and delay that by over 100 K. At 400 °C in rev-vdW-DF2; 375 to 400 °C in optB88-vdW the cycles don't settle, but swing, and their mean is given. Such swings need the model's uniform layer, and may not be real.", "rev-vdW-DF2": 0.0, "r²SCAN+rVV10": 0.0, "optB88-vdW": 0.0, "RPBE": 0.0}], "agreement": {"margin": 25.0, "all methods but RPBE": {"on_each_member's_sign": {"agree": 0, "disagree": 0, "too_close_to_tell": 4}, "on_each_pair's_order": {"agree": 0, "disagree": 0, "too_close_to_tell": 6}}, "all methods": {"on_each_member's_sign": {"agree": 0, "disagree": 0, "too_close_to_tell": 4}, "on_each_pair's_order": {"agree": 0, "disagree": 0, "too_close_to_tell": 6}}, "r²SCAN+rVV10 against rev-vdW-DF2": {"on_each_member's_sign": {"agree": 0, "disagree": 0, "too_close_to_tell": 4}, "on_each_pair's_order": {"agree": 0, "disagree": 0, "too_close_to_tell": 6}, "mean_difference": 0.0, "mean_absolute_difference_as_percent_of_the_mean_size": null, "mean_absolute_difference_in_changes_between_members_as_percent_of_their_mean_size": null}, "optB88-vdW against rev-vdW-DF2": {"on_each_member's_sign": {"agree": 0, "disagree": 0, "too_close_to_tell": 4}, "on_each_pair's_order": {"agree": 0, "disagree": 0, "too_close_to_tell": 6}, "mean_difference": 0.0, "mean_absolute_difference_as_percent_of_the_mean_size": null, "mean_absolute_difference_in_changes_between_members_as_percent_of_their_mean_size": null}, "RPBE against rev-vdW-DF2": {"on_each_member's_sign": {"agree": 0, "disagree": 0, "too_close_to_tell": 4}, "on_each_pair's_order": {"agree": 0, "disagree": 0, "too_close_to_tell": 6}, "mean_difference": 0.0, "mean_absolute_difference_as_percent_of_the_mean_size": null, "mean_absolute_difference_in_changes_between_members_as_percent_of_their_mean_size": null}}}]}